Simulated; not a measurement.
{"material": "Ia-3 Tm₂O₃(110) on F-43m InP(110)", "family": "junctions of semiconductors and insulators", "design": {"substrate": "InP", "film": "Tm2O3", "fit": 1}, "method": "One abrupt interface between two stoichiometric slabs in vacuum, at 0 K, with the film strained to the substrate. Indices are on the axes of each space group's standard setting. Each crystal was relaxed beforehand in r²SCAN+rVV10 in VASP. The learned potential PET-MAD ranked its faces and endings, and with D3 chose the arrangement, and but for magnetic metals and some other magnets set the film's thinning and inner displacements and each slab's far face, which DFT holds as they are. r²SCAN+rVV10 in our DFT code (PAW, 480 eV, dipole correction) relaxed up to 6 Å on each side of the interface, and the same atoms of each slab alone, for up to three pairs of endings. The values are those of the pair with the highest work of separation less the cost of its two cuts, which is the potential's less what the bare slabs gain in DFT. Band edges are those of the unstrained bulk crystals in HSE06, plus any spin–orbit shift from r²SCAN in VASP, lined up by the atoms' potentials in each slab's middle, and followed to the interface along any field there.", "check_against_measurements": {"summary": "The valence offsets were compared with published measurements on 103 pairs, whatever face was measured, and the conduction offsets on 40, many of them derived from measured gaps. They were 0.91 and 0.93 eV off (root mean square). Half of the valence offsets were within 0.38 eV, but 19 missed by over 1 eV, and the worst by 3.9 eV. Sorted afterwards, those with a face that is said to be made neutral by a partly filled plane, or with a warning of a field, did no better than predicting no change, and those with a gap of over 6 eV were about 1.2 eV off. The work and the dipole are unchecked. About a fifth of the library was added after this comparison: most of its magnets, ordered alloys and semimetals, every crystal of over 24 atoms, and those with Pr, Nd or a noble gas.", "properties": {"valence offset": {"bar": "missed, with a mean error in a change of 0.92 eV, against a bar of 0.35 and 1.76 for predicting no change", "least_change_taken_as_resolved": "0.95 eV"}, "conduction offset": {"bar": "missed, with a mean error in a change of 0.70 eV, against a bar of 0.35 and 1.42 for predicting no change", "least_change_taken_as_resolved": "0.95 eV"}}}, "known_limit": "Where our DFT code holds a lanthanide's 4f shell in the core, it uses pslibrary's PAW files with an added f projector. That projector was set by agreement with VASP, so a repeat in VASP isn't wholly independent. Our DFT code often warns that a k-mesh, which is shifted off Γ, lacks the crystal's symmetry. For 107 bulk crystals with that warning, the HSE06 gaps were within 0.1 eV of VASP's. Its effect on the slabs is untested.", "warnings": ["The 4f electrons of Tm are held in the core, as for a trivalent atom, by pslibrary's PAW files with an added f projector that was set by agreement with VASP.", "Only those faces of Tm₂O₃ that have small cells were tried, so it may have one of lower energy.", "Nothing tests how far the two crystals would react in time, or whether this interface could be grown. Other faces, endings or oxygen contents can give very different values."], "substrate": {"formula": "InP", "space_group": "F-43m", "lattice_lengths_A": [5.886, 5.886, 5.886], "face": "(110)", "cells_in_the_ending": 1, "outer_planes_before_relaxing": "InP, InP at 2.1 Å", "on_the_relaxed_bare_face": "each element's outermost atom lies at a depth of 0.0 Å for P and 0.7 Å for In", "hse06_gap_eV": 1.38, "r2scan_rvv10_gap_without_spin_orbit_coupling_eV": 1.06, "spin_orbit_coupling_included": true, "bare_ionisation_energy_eV": 5.62, "bare_electron_affinity_eV": 4.23}, "film": {"formula": "Tm2O3", "space_group": "Ia-3", "lattice_lengths_A": [10.362, 10.362, 10.362], "face": "(110)", "cells_in_the_ending": 1, "outer_planes_before_relaxing": "Tm₃O₃, TmO₃ at 0.4 Å, TmO₃ at 1.9 Å, Tm₃O₂ at 2.2 Å", "on_the_relaxed_bare_face": "each element's outermost atom lies at a depth of 0.0 Å for O and 0.0 Å for Tm", "note": "The lattice lengths are the unstrained crystal's, and the bare levels the strained film's.", "hse06_gap_eV": 5.64, "r2scan_rvv10_gap_without_spin_orbit_coupling_eV": 4.57, "spin_orbit_coupling_included": true, "bare_ionisation_energy_eV": 6.01, "bare_electron_affinity_eV": 0.37}, "fit": "2 cells of Tm₂O₃(110) on 6 of InP(110), with [001] along [1-1-1], in 147.0 Å² and 332 atoms; the film is strained by −1.6% and −1.6% in the plane and +1.8% along its normal", "values": {"valence_offset_eV": -2.02, "conduction_offset_eV": 2.24, "work_of_separation_J_per_m2": 0.75, "shortest_distance_across_A": 2.18, "interface_dipole_eV": -1.62, "alignment": "straddling (type I), with the lower conduction edge in InP and the higher valence edge in InP"}, "standard_errors": {}, "definitions": {"valence_offset_eV": "The film's valence edge less the substrate's.", "conduction_offset_eV": "The film's conduction edge less the substrate's.", "work_of_separation_J_per_m2": "The energy to part the interface into two relaxed slabs, with the film still strained.", "shortest_distance_across_A": "The shortest distance between an atom of the substrate and one of the film.", "interface_dipole_eV": "How far joining raises the film's levels against the substrate's, from where a common vacuum level puts them."}, "search": ["the learned potential PET-MAD, with D3's dispersion, relaxed 64 placings of 2 pairs of endings, and has a work of separation of 0.80 J/m² for this one", "InP ends, before relaxing and in one cell of its face, in InP, InP at 2.1 Å", "Tm₂O₃ ends, before relaxing and in one cell of its face, in Tm₃O₃, TmO₃ at 0.4 Å, TmO₃ at 1.9 Å, Tm₃O₂ at 2.2 Å", "the potential has no spin, and was given Y in place of Tm"], "other_endings": ["in the same DFT with Tm₂O₃ ending in TmO₃, Tm₃O₂ at 0.4 Å, O at 0.6 Å, Tm₃O₃ at 2.0 Å, which ranks 0.12 J/m² behind: valence offset −2.41 eV, conduction offset +1.85 eV, dipole −1.81 eV and work of separation 0.64 J/m², with a bare ionisation energy of 6.22 eV for Tm₂O₃ and O–P nearest across (its joined cell's furthest atom, of In, moved 0.79 Å)"], "bonding": "shortest distance across 2.18 Å (O–In, the film's atom first); contacts within 1.17 times their covalent radii and 0.7 Å of both atoms' shortest: O–In 3.4 per nm² at 2.18–2.40 Å, Tm–P 5.4 per nm² at 2.83–3.35 Å, Tm–In 1.4 per nm² at 3.36–3.58 Å", "structure": {"cell_A": [[8.324, 5.886, 0.0], [-8.324, 11.772, 0.0], [0.0, 0.0, 56.0]], "symbols": "In P In P In P In P In P In P In P In P In P In P In P In P In P In P In P In P In P In P In P In P In P In P In P In P In P In P In P In P In P In P In P In P In P In P In P In P In P In P In P In P In P In P In P In P In P In P In P In P In P In P In P In P In P In P In P In P In P In P In P In P In P In P In P In P In P In P O Tm O O Tm Tm O O Tm O Tm O O O Tm Tm O O O Tm O Tm O O Tm Tm O O Tm O Tm O O O Tm Tm O O O Tm O Tm O O Tm Tm O O Tm O Tm O O O Tm Tm O O O Tm O Tm O O Tm Tm O O Tm O Tm O O O Tm Tm O O O Tm O Tm O O Tm Tm O O Tm O Tm O O O Tm Tm O O O Tm O Tm O O Tm Tm O O Tm O Tm O O O Tm Tm O O O Tm O Tm O O Tm Tm O O Tm O Tm O O O Tm Tm O O O Tm O Tm O O Tm Tm O O Tm O Tm O O O Tm Tm O O O Tm O Tm O O Tm Tm O O Tm O Tm O O O Tm Tm O O O Tm O Tm O O Tm Tm O O Tm O Tm O O O Tm Tm O O O Tm", "substrate_atoms": 132, "positions_from_the_learned_potential_A": [[4.16, 11.35, 8.19], [-2.08, 10.12, 7.53], [-2.08, 8.82, 9.75], [-4.16, 7.35, 9.85], [4.16, 11.75, 11.94], [-2.08, 10.27, 11.88], [-2.08, 8.83, 13.99], [-4.16, 7.36, 13.99], [-4.16, 5.89, 16.07], [-2.08, 10.3, 16.07], [-2.08, 8.83, 18.15], [-4.16, 7.36, 18.15], [-4.16, 5.89, 20.23], [-2.08, 10.3, 20.23], [-2.08, 8.83, 22.31], [-4.16, 7.36, 22.31], [-4.19, 5.97, 24.45], [-2.1, 10.28, 24.46], [-2.1, 8.9, 26.65], [-4.2, 7.38, 26.62], [3.9, 11.51, 28.5], [-1.97, 10.1, 28.93], [-4.16, 11.35, 8.19], [-2.08, 16.01, 7.53], [-2.08, 14.7, 9.75], [-4.16, 13.24, 9.85], [-4.16, 11.75, 11.94], [-2.08, 16.15, 11.88], [-2.08, 14.72, 13.99], [-4.16, 13.24, 13.99], [-4.16, 11.77, 16.07], [-2.08, 16.19, 16.07], [-2.08, 14.72, 18.15], [-4.16, 13.24, 18.15], [-4.16, 11.77, 20.23], [-2.08, 16.19, 20.23], [-2.08, 14.72, 22.31], [-4.16, 13.24, 22.31], [-4.16, 11.8, 24.49], [-2.02, 16.1, 24.41], [-2.07, 14.56, 26.49], [-4.13, 13.12, 26.74], [-3.91, 11.8, 29.13], [6.12, 4.46, 28.4], [-0.0, 17.24, 8.19], [2.08, 4.23, 7.53], [2.08, 2.93, 9.75], [0.0, 1.47, 9.85], [0.0, 17.64, 11.94], [2.08, 4.38, 11.88], [2.08, 2.94, 13.99], [0.0, 1.47, 13.99], [0.0, 0.0, 16.07], [2.08, 4.41, 16.07], [2.08, 2.94, 18.15], [0.0, 1.47, 18.15], [0.0, 0.0, 20.23], [2.08, 4.41, 20.23], [2.08, 2.94, 22.31], [0.0, 1.47, 22.31], [-8.3, 11.76, 24.34], [2.09, 4.36, 24.43], [2.2, 2.92, 26.58], [0.0, 1.64, 26.33], [-0.11, 17.4, 27.9], [2.15, 4.46, 28.65], [-0.0, 5.47, 8.19], [2.08, 10.12, 7.53], [2.08, 8.82, 9.75], [0.0, 7.35, 9.85], [0.0, 5.87, 11.94], [2.08, 10.27, 11.88], [2.08, 8.83, 13.99], [-0.0, 7.36, 13.99], [0.0, 5.89, 16.07], [2.08, 10.3, 16.07], [2.08, 8.83, 18.15], [-0.0, 7.36, 18.15], [0.0, 5.89, 20.23], [2.08, 10.3, 20.23], [2.08, 8.83, 22.31], [-0.0, 7.36, 22.31], [-0.0, 5.89, 24.41], [2.06, 10.37, 24.3], [1.99, 8.7, 26.18], [-0.09, 7.3, 26.54], [-0.08, 5.64, 28.56], [2.14, 9.78, 28.37], [-0.0, 11.35, 8.19], [-6.24, 10.12, 7.53], [2.08, 14.7, 9.75], [0.0, 13.24, 9.85], [0.0, 11.75, 11.94], [-6.24, 10.27, 11.88], [2.08, 14.72, 13.99], [0.0, 13.24, 13.99], [0.0, 11.77, 16.07], [-6.24, 10.3, 16.07], [2.08, 14.72, 18.15], [0.0, 13.24, 18.15], [0.0, 11.77, 20.23], [-6.24, 10.3, 20.23], [2.08, 14.72, 22.31], [0.0, 13.24, 22.31], [-0.04, 11.79, 24.42], [-6.23, 10.29, 24.4], [-6.26, 8.88, 26.53], [0.07, 13.17, 26.6], [0.22, 11.31, 28.4], [-6.29, 10.44, 28.57], [4.16, 5.47, 8.19], [-2.08, 4.23, 7.53], [6.25, 8.82, 9.75], [4.16, 7.35, 9.85], [4.16, 5.87, 11.94], [-2.08, 4.38, 11.88], [6.24, 8.83, 13.99], [4.16, 7.36, 13.99], [4.16, 5.89, 16.07], [-2.08, 4.41, 16.07], [6.24, 8.83, 18.15], [4.16, 7.36, 18.15], [4.16, 5.89, 20.23], [-2.08, 4.41, 20.23], [6.24, 8.83, 22.31], [4.16, 7.36, 22.31], [4.21, 5.75, 24.22], [-2.11, 4.49, 24.31], [-2.09, 3.11, 26.41], [4.21, 7.49, 26.06], [4.08, 5.7, 27.68], [-2.2, 4.26, 28.61], [0.09, 3.89, 48.47], [-1.87, 8.71, 48.33], [-2.11, 6.55, 48.42], [2.5, 10.11, 48.3], [0.13, 6.01, 48.14], [4.22, 8.93, 48.06], [6.1, 7.89, 48.29], [-6.02, 8.54, 47.91], [2.08, 3.33, 47.9], [0.1, 8.26, 47.86], [-1.06, 3.2, 46.73], [3.25, 8.01, 46.41], [-2.77, 8.54, 46.39], [5.18, 9.95, 46.44], [-2.72, 6.23, 46.31], [-6.95, 12.12, 46.35], [3.45, 12.44, 46.12], [-0.59, 5.4, 46.16], [0.93, 2.48, 46.16], [-5.0, 8.8, 46.0], [0.14, 17.13, 44.69], [4.45, 8.86, 44.59], [-1.65, 2.39, 44.61], [1.9, 5.28, 44.4], [2.18, 3.09, 44.34], [-1.95, 8.99, 44.34], [2.48, 9.75, 44.28], [-2.26, 6.75, 44.13], [-0.05, 6.17, 44.1], [-4.05, 9.68, 44.01], [-7.29, 12.09, 42.68], [3.48, 12.57, 42.57], [5.0, 9.64, 42.56], [0.92, 2.59, 42.52], [-1.23, 2.89, 42.41], [-5.34, 8.81, 42.41], [-0.79, 5.01, 42.3], [7.21, 6.49, 42.26], [1.14, 7.03, 42.25], [-2.89, 5.88, 42.15], [4.23, 6.79, 40.87], [2.29, 11.74, 40.81], [-6.2, 12.4, 40.78], [-1.84, 7.05, 40.61], [4.28, 8.98, 40.55], [0.12, 6.04, 40.55], [2.07, 5.03, 40.48], [6.44, 8.51, 40.31], [6.28, 6.23, 40.28], [4.34, 11.17, 40.22], [-5.2, 9.14, 38.94], [-0.91, 5.05, 38.84], [1.36, 2.64, 38.83], [1.03, 7.07, 38.79], [-6.86, 12.14, 38.68], [-2.75, 6.21, 38.68], [7.64, 6.54, 38.57], [3.57, 8.33, 38.53], [-3.24, 8.34, 38.52], [-0.8, 2.93, 38.42], [4.28, 11.24, 37.14], [0.27, 5.9, 37.08], [2.47, 14.12, 37.05], [6.06, 8.22, 36.89], [-1.96, 8.98, 36.82], [2.2, 3.1, 36.81], [-1.66, 6.8, 36.74], [-6.4, 12.67, 36.58], [4.13, 9.12, 36.55], [0.12, 3.78, 36.49], [-3.12, 6.19, 35.12], [7.65, 6.7, 35.04], [0.81, 6.73, 35.02], [-3.24, 8.47, 35.05], [-5.38, 8.74, 34.84], [-1.17, 2.95, 34.86], [3.35, 7.98, 34.78], [3.02, 12.36, 34.63], [5.3, 9.94, 34.75], [-7.04, 11.73, 34.64], [-0.07, 3.95, 33.17], [-1.92, 8.87, 33.3], [-2.0, 6.59, 33.24], [2.28, 10.0, 32.9], [0.14, 6.13, 32.95], [4.27, 8.94, 32.91], [6.26, 7.98, 32.84], [-5.97, 8.49, 32.59], [2.02, 3.23, 32.68], [0.13, 8.34, 32.59], [-1.15, 3.36, 31.3], [3.14, 7.87, 31.26], [-3.07, 8.53, 31.51], [-3.08, 4.47, 31.65], [-2.59, 6.43, 31.08], [-6.97, 12.05, 31.14], [3.57, 12.56, 30.36], [-0.42, 5.81, 30.73], [0.67, 2.24, 30.94], [-4.95, 8.89, 30.73], [0.09, 12.72, 48.47], [6.45, 5.77, 48.33], [-2.11, 15.38, 48.42], [-5.82, 13.05, 48.3], [0.13, 14.84, 48.14], [-4.11, 11.87, 48.06], [-2.23, 10.84, 48.29], [2.3, 5.59, 47.91], [2.08, 12.16, 47.9], [0.1, 17.09, 47.86], [-1.06, 12.03, 46.73], [-5.08, 10.95, 46.41], [5.55, 5.6, 46.39], [-3.14, 12.89, 46.44], [-2.72, 15.06, 46.31], [1.38, 9.17, 46.35], [3.45, 3.61, 46.12], [-0.59, 14.23, 46.16], [0.93, 11.31, 46.16], [3.33, 5.86, 46.0], [0.14, 8.3, 44.69], [-3.88, 11.8, 44.59], [-1.65, 11.22, 44.61], [1.9, 14.11, 44.4], [2.18, 11.92, 44.34], [6.37, 6.05, 44.34], [-5.84, 12.69, 44.28], [-2.26, 15.58, 44.13], [-0.05, 15.0, 44.1], [4.27, 6.74, 44.01], [1.04, 9.15, 42.68], [3.48, 3.74, 42.57], [-3.33, 12.58, 42.56], [0.92, 11.42, 42.52], [-1.23, 11.72, 42.41], [2.99, 5.87, 42.41], [-0.79, 13.84, 42.3], [-1.12, 9.44, 42.26], [1.14, 15.86, 42.25], [-2.89, 14.71, 42.15], [-4.1, 9.73, 40.87], [2.29, 2.91, 40.81], [2.12, 9.45, 40.78], [-1.84, 15.88, 40.61], [-4.04, 11.92, 40.55], [0.12, 14.87, 40.55], [2.07, 13.86, 40.48], [-1.88, 11.45, 40.31], [-2.05, 9.17, 40.28], [-3.99, 14.12, 40.22], [3.12, 6.2, 38.94], [-0.91, 13.87, 38.84], [1.36, 11.47, 38.83], [1.03, 15.9, 38.79], [1.46, 9.19, 38.68], [-2.75, 15.04, 38.68], [-0.68, 9.48, 38.57], [-4.76, 11.27, 38.53], [5.08, 5.39, 38.52], [-0.8, 11.76, 38.42], [-4.04, 14.18, 37.14], [0.27, 14.73, 37.08], [2.47, 5.29, 37.05], [-2.26, 11.16, 36.89], [6.36, 6.04, 36.82], [2.2, 11.92, 36.81], [-1.66, 15.63, 36.74], [1.93, 9.73, 36.58], [-4.19, 12.06, 36.55], [0.12, 12.61, 36.49], [-3.15, 15.05, 35.14], [-0.68, 9.67, 35.07], [0.85, 15.47, 35.02], [5.09, 5.53, 34.99], [2.92, 5.83, 34.9], [-1.14, 11.79, 34.88], [-4.92, 10.91, 34.7], [2.97, 3.52, 34.74], [-3.02, 12.92, 34.71], [1.29, 8.88, 34.61], [0.18, 12.57, 33.23], [6.44, 5.84, 33.22], [-2.04, 15.29, 33.22], [-6.06, 12.86, 32.99], [0.12, 14.8, 32.95], [-4.02, 12.01, 32.89], [-2.08, 11.01, 32.9], [2.28, 5.53, 32.79], [2.2, 12.11, 32.46], [0.18, 17.0, 32.63], [-1.02, 12.1, 31.31], [-4.99, 11.06, 31.09], [5.5, 5.57, 31.29], [-3.08, 12.89, 30.79], [-2.61, 15.1, 31.02], [1.42, 9.11, 31.07], [3.61, 3.53, 31.35], [-0.57, 14.18, 31.0], [0.87, 11.27, 30.7], [3.44, 5.74, 30.99]], "relaxed_positions_A": [[4.16, 11.35, 8.19], [-2.08, 10.12, 7.53], [-2.08, 8.82, 9.75], [-4.16, 7.35, 9.85], [4.16, 11.75, 11.94], [-2.08, 10.27, 11.88], [-2.08, 8.83, 13.99], [-4.16, 7.36, 13.99], [-4.16, 5.89, 16.07], [-2.08, 10.3, 16.07], [-2.08, 8.83, 18.15], [-4.16, 7.36, 18.15], [-4.16, 5.89, 20.23], [-2.08, 10.3, 20.23], [-2.08, 8.83, 22.31], [-4.16, 7.36, 22.31], [-4.19, 5.97, 24.47], [-2.1, 10.28, 24.46], [-2.12, 8.92, 26.66], [-4.2, 7.38, 26.65], [3.91, 11.5, 28.56], [-1.98, 10.11, 28.94], [-4.16, 11.35, 8.19], [-2.08, 16.01, 7.53], [-2.08, 14.7, 9.75], [-4.16, 13.24, 9.85], [-4.16, 11.75, 11.94], [-2.08, 16.15, 11.88], [-2.08, 14.72, 13.99], [-4.16, 13.24, 13.99], [-4.16, 11.77, 16.07], [-2.08, 16.19, 16.07], [-2.08, 14.72, 18.15], [-4.16, 13.24, 18.15], [-4.16, 11.77, 20.23], [-2.08, 16.19, 20.23], [-2.08, 14.72, 22.31], [-4.16, 13.24, 22.31], [-4.16, 11.81, 24.5], [-2.02, 16.1, 24.42], [-2.08, 14.56, 26.51], [-4.14, 13.12, 26.76], [-3.93, 11.78, 29.16], [6.12, 4.41, 28.47], [-0.0, 17.24, 8.19], [2.08, 4.23, 7.53], [2.08, 2.93, 9.75], [0.0, 1.47, 9.85], [0.0, 17.64, 11.94], [2.08, 4.38, 11.88], [2.08, 2.94, 13.99], [0.0, 1.47, 13.99], [0.0, 0.0, 16.07], [2.08, 4.41, 16.07], [2.08, 2.94, 18.15], [0.0, 1.47, 18.15], [0.0, 0.0, 20.23], [2.08, 4.41, 20.23], [2.08, 2.94, 22.31], [0.0, 1.47, 22.31], [-8.31, 11.77, 24.36], [2.07, 4.36, 24.44], [2.19, 2.93, 26.61], [0.0, 1.61, 26.38], [-0.1, 17.38, 27.97], [2.15, 4.48, 28.69], [-0.0, 5.47, 8.19], [2.08, 10.12, 7.53], [2.08, 8.82, 9.75], [0.0, 7.35, 9.85], [0.0, 5.87, 11.94], [2.08, 10.27, 11.88], [2.08, 8.83, 13.99], [0.0, 7.36, 13.99], [0.0, 5.89, 16.07], [2.08, 10.3, 16.07], [2.08, 8.83, 18.15], [0.0, 7.36, 18.15], [0.0, 5.89, 20.23], [2.08, 10.3, 20.23], [2.08, 8.83, 22.31], [0.0, 7.36, 22.31], [-0.01, 5.9, 24.43], [2.06, 10.36, 24.33], [1.98, 8.69, 26.21], [-0.11, 7.31, 26.57], [-0.11, 5.61, 28.58], [2.15, 9.76, 28.42], [-0.0, 11.35, 8.19], [-6.24, 10.12, 7.53], [2.08, 14.7, 9.75], [0.0, 13.24, 9.85], [0.0, 11.75, 11.94], [-6.24, 10.27, 11.88], [2.08, 14.72, 13.99], [0.0, 13.24, 13.99], [0.0, 11.77, 16.07], [-6.24, 10.3, 16.07], [2.08, 14.72, 18.15], [0.0, 13.24, 18.15], [0.0, 11.77, 20.23], [-6.24, 10.3, 20.23], [2.08, 14.72, 22.31], [0.0, 13.24, 22.31], [-0.04, 11.8, 24.44], [-6.23, 10.3, 24.41], [-6.26, 8.89, 26.55], [0.06, 13.18, 26.64], [0.23, 11.3, 28.44], [-6.28, 10.41, 28.65], [4.16, 5.47, 8.19], [-2.08, 4.23, 7.53], [6.25, 8.82, 9.75], [4.16, 7.35, 9.85], [4.16, 5.87, 11.94], [-2.08, 4.38, 11.88], [6.24, 8.83, 13.99], [4.16, 7.36, 13.99], [4.16, 5.89, 16.07], [-2.08, 4.41, 16.07], [6.24, 8.83, 18.15], [4.16, 7.36, 18.15], [4.16, 5.89, 20.23], [-2.08, 4.41, 20.23], [6.24, 8.83, 22.31], [4.16, 7.36, 22.31], [4.2, 5.74, 24.23], [-2.11, 4.49, 24.32], [-2.1, 3.09, 26.42], [4.2, 7.47, 26.08], [4.11, 5.69, 27.72], [-2.22, 4.21, 28.64], [0.11, 3.9, 48.25], [-1.86, 8.72, 48.11], [-2.1, 6.56, 48.2], [2.52, 10.12, 48.08], [0.14, 6.02, 47.92], [4.23, 8.94, 47.84], [6.11, 7.91, 48.07], [-6.01, 8.55, 47.69], [2.09, 3.34, 47.68], [0.11, 8.27, 47.64], [-1.04, 3.21, 46.51], [3.26, 8.02, 46.19], [-2.76, 8.55, 46.17], [5.19, 9.96, 46.22], [-2.71, 6.24, 46.09], [-6.93, 12.13, 46.13], [3.47, 12.45, 45.9], [-0.58, 5.41, 45.94], [0.94, 2.49, 45.94], [-4.99, 8.81, 45.78], [0.15, 17.14, 44.47], [4.46, 8.87, 44.37], [-1.64, 2.4, 44.39], [1.91, 5.29, 44.18], [2.19, 3.1, 44.12], [-1.94, 9.0, 44.12], [2.5, 9.76, 44.06], [-2.24, 6.76, 43.91], [-0.04, 6.18, 43.88], [-4.04, 9.7, 43.79], [-7.27, 12.1, 42.45], [3.49, 12.58, 42.35], [5.01, 9.65, 42.34], [0.94, 2.6, 42.3], [-1.21, 2.9, 42.19], [-5.33, 8.82, 42.19], [-0.78, 5.02, 42.08], [7.22, 6.5, 42.04], [1.16, 7.04, 42.03], [-2.87, 5.89, 41.93], [4.24, 6.8, 40.65], [2.3, 11.75, 40.59], [-6.19, 12.41, 40.56], [-1.83, 7.06, 40.39], [4.29, 8.99, 40.33], [0.13, 6.05, 40.33], [2.09, 5.04, 40.26], [6.45, 8.52, 40.08], [6.29, 6.24, 40.06], [4.35, 11.18, 40.0], [-5.19, 9.15, 38.72], [-0.89, 5.06, 38.62], [1.37, 2.65, 38.61], [1.04, 7.08, 38.57], [-6.85, 12.15, 38.46], [-2.74, 6.22, 38.46], [7.65, 6.55, 38.35], [3.58, 8.34, 38.31], [-3.23, 8.35, 38.3], [-0.79, 2.94, 38.2], [4.3, 11.25, 36.92], [0.28, 5.91, 36.86], [2.49, 14.13, 36.83], [6.08, 8.23, 36.67], [-1.95, 8.99, 36.59], [2.21, 3.11, 36.59], [-1.65, 6.81, 36.52], [-6.38, 12.68, 36.36], [4.14, 9.13, 36.33], [0.13, 3.79, 36.27], [-3.13, 6.2, 34.99], [7.68, 6.7, 34.9], [0.86, 6.74, 34.89], [-3.23, 8.48, 34.89], [-5.35, 8.75, 34.7], [-1.19, 2.94, 34.73], [3.36, 7.97, 34.66], [3.04, 12.39, 34.5], [5.3, 9.96, 34.61], [-7.02, 11.71, 34.52], [-0.08, 3.97, 33.12], [-1.87, 8.86, 33.21], [-1.95, 6.6, 33.2], [2.32, 10.02, 32.86], [0.15, 6.12, 32.88], [4.28, 8.93, 32.84], [6.25, 7.97, 32.79], [-6.01, 8.46, 32.54], [2.0, 3.23, 32.64], [0.17, 8.31, 32.52], [-1.14, 3.37, 31.32], [3.13, 7.84, 31.28], [-3.06, 8.49, 31.51], [-3.06, 4.43, 31.62], [-2.61, 6.4, 31.14], [-6.91, 12.08, 31.16], [3.55, 12.54, 30.45], [-0.51, 5.78, 30.76], [0.65, 2.24, 30.99], [-4.92, 8.88, 30.78], [0.11, 12.73, 48.25], [6.47, 5.78, 48.11], [-2.1, 15.39, 48.2], [-5.81, 13.06, 48.08], [0.14, 14.85, 47.92], [-4.09, 11.88, 47.84], [-2.21, 10.85, 48.07], [2.31, 5.6, 47.69], [2.09, 12.17, 47.68], [0.11, 17.1, 47.64], [-1.04, 12.04, 46.51], [-5.06, 10.96, 46.19], [5.56, 5.61, 46.17], [-3.13, 12.9, 46.22], [-2.71, 15.07, 46.09], [1.39, 9.18, 46.13], [3.47, 3.62, 45.9], [-0.58, 14.24, 45.94], [0.94, 11.32, 45.94], [3.34, 5.87, 45.78], [0.15, 8.31, 44.47], [-3.86, 11.81, 44.37], [-1.64, 11.23, 44.39], [1.91, 14.12, 44.18], [2.19, 11.93, 44.12], [6.38, 6.06, 44.12], [-5.83, 12.7, 44.06], [-2.24, 15.59, 43.91], [-0.04, 15.01, 43.88], [4.29, 6.75, 43.79], [1.05, 9.16, 42.45], [3.49, 3.75, 42.35], [-3.32, 12.59, 42.34], [0.94, 11.43, 42.3], [-1.21, 11.73, 42.19], [3.0, 5.88, 42.19], [-0.78, 13.85, 42.08], [-1.1, 9.45, 42.04], [1.16, 15.87, 42.03], [-2.87, 14.72, 41.93], [-4.08, 9.74, 40.65], [2.3, 2.92, 40.59], [2.13, 9.46, 40.56], [-1.83, 15.89, 40.39], [-4.03, 11.93, 40.33], [0.13, 14.88, 40.33], [2.09, 13.87, 40.26], [-1.87, 11.47, 40.08], [-2.04, 9.18, 40.06], [-3.98, 14.13, 40.0], [3.13, 6.21, 38.72], [-0.89, 13.89, 38.62], [1.37, 11.48, 38.61], [1.04, 15.91, 38.57], [1.48, 9.2, 38.46], [-2.74, 15.05, 38.46], [-0.67, 9.5, 38.35], [-4.75, 11.28, 38.31], [5.1, 5.4, 38.3], [-0.79, 11.77, 38.2], [-4.03, 14.19, 36.92], [0.28, 14.74, 36.86], [2.49, 5.3, 36.83], [-2.25, 11.17, 36.67], [6.37, 6.05, 36.59], [2.21, 11.94, 36.59], [-1.65, 15.64, 36.52], [1.94, 9.74, 36.36], [-4.18, 12.07, 36.33], [0.13, 12.62, 36.27], [-3.15, 15.07, 34.99], [-0.65, 9.67, 34.93], [0.9, 15.48, 34.88], [5.1, 5.54, 34.84], [2.95, 5.84, 34.76], [-1.16, 11.78, 34.75], [-4.91, 10.9, 34.59], [3.0, 3.56, 34.6], [-3.0, 12.95, 34.58], [1.31, 8.85, 34.48], [0.15, 12.6, 33.17], [6.49, 5.85, 33.14], [-1.98, 15.33, 33.18], [-6.02, 12.88, 32.96], [0.13, 14.81, 32.86], [-4.01, 11.99, 32.84], [-2.09, 10.99, 32.84], [2.24, 5.5, 32.72], [2.14, 12.11, 32.42], [0.21, 17.0, 32.54], [-1.04, 12.13, 31.32], [-5.0, 11.0, 31.17], [5.46, 5.53, 31.31], [-3.1, 12.89, 30.85], [-2.64, 15.08, 31.08], [1.47, 9.13, 31.09], [3.59, 3.53, 31.36], [-0.63, 14.17, 30.99], [0.82, 11.25, 30.74], [3.44, 5.71, 31.01]], "largest_force_eV_per_A": 0.044}, "run_times": ["structure search with the learned potential PET-MAD and D3 (332 atoms): 1,418 s on 16 vCPUs (AMD EPYC).", "r²SCAN+rVV10 potentials and edges of a bulk crystal in our DFT code, 2 runs (2 to 40 atoms): 13 s each on 16 vCPUs (AMD EPYC, Intel Xeon).", "HSE06 band edges of a bulk crystal in our DFT code (2 atoms): 19 s on 16 vCPUs (Intel Xeon).", "HSE06 band edges of a bulk crystal in our DFT code (40 atoms): 82 s on 60 vCPUs (AMD EPYC).", "r²SCAN+rVV10 relaxation of a slab in our DFT code, 4 runs (132 to 332 atoms): 245 to 4,162 s each on 16 vCPUs (AMD EPYC, Intel Xeon).", "r²SCAN+rVV10 single point of a slab in our DFT code (332 atoms): 586 s on 60 vCPUs (Intel Xeon).", "r²SCAN+rVV10 single point of a slab in our DFT code, 4 runs (132 to 332 atoms): 93 to 728 s each on 16 vCPUs (AMD EPYC, Intel Xeon).", "r²SCAN+rVV10 relaxation of a slab in our DFT code (332 atoms): 3,020 s on 60 vCPUs (Intel Xeon).", "r²SCAN+rVV10 relaxation of a slab in our DFT code, with no result as it stopped with an error, 2 runs: 841 to 1,042 s each on 16 vCPUs (AMD EPYC).", "r²SCAN+rVV10 single point of a slab in our DFT code, with no result as it stopped with an error, 2 runs: 595 to 605 s each on 16 vCPUs (AMD EPYC)."]}